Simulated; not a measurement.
{"material": "Pbcn Mo₂C(010) on Fddd RuAl₂(001)", "family": "metals on semiconductors and insulators", "design": {"substrate": "RuAl2", "film": "Mo2C", "fit": 1}, "method": "One abrupt interface between two stoichiometric slabs in vacuum, at 0 K, with the film strained to the substrate. Indices are on the axes of each space group's standard setting. Each crystal was relaxed beforehand in r²SCAN+rVV10 in VASP. The learned potential PET-MAD ranked its faces and endings, and with D3 chose the arrangement, and but for magnetic metals and some other magnets set the film's thinning and inner displacements and each slab's far face, which DFT holds as they are. r²SCAN+rVV10 in our DFT code (PAW, 480 eV, dipole correction) relaxed up to 6 Å on each side of the interface, and the same atoms of each slab alone, for up to three pairs of endings. The values are those of the pair with the highest work of separation less the cost of its two cuts, which is the potential's less what the bare slabs gain in DFT. Band edges are those of the unstrained bulk crystals in HSE06, plus any spin–orbit shift from r²SCAN in VASP, lined up by the atoms' potentials in each slab's middle, and followed to the interface along any field there.", "check_against_measurements": {"summary": "The barriers were compared with published measurements on 249 pairs, whatever face was measured and with a pair's two barriers related by its measured gap, and were 0.45 eV off for electrons and 0.53 for holes (root mean square), with the largest misses on wide gaps. Their differences between two substrates under one metal beat predicting none, though for electrons only narrowly without the gaps of over 5 eV, but those between two metals on one substrate didn't: they were 0.44 eV off against 0.38, though 70% of those measured at 0.2 eV or more had the right sign. The works were compared with those of 62 pairs, mostly from liquid drops on ceramics or glass and then raised by 28% (the median by which the solid metals' calculated surface energies exceed their liquids' measured surface tensions), and were 0.76 J/m² too high on average, most of all on nitrides, SiC and diamond, and their differences were worse than predicting none (1.04 against 0.54 J/m²). The dipole is unchecked. Where two metals' barriers were calculated to differ by 0.65 eV or more, the measured difference was typically a third of that, so a ranking of metals is the calculation's, and may not hold in real contacts. The 25 electron barriers that were calculated at 0.6 eV or less, with 1.5 eV or more for holes, were 0.5 eV too low on average. About a fifth of the library was added after this comparison: most of its magnets, ordered alloys and semimetals, every crystal of over 24 atoms, and those with Pr, Nd or a noble gas. Eleven electron barriers with those metals, seven of them Cr's, were then 0.77 eV off, or 0.43 without Cr on BN, which was 2.2 eV too low. Three more were stopped unfinished.", "properties": {"electron barrier": {"bar": "missed, with an error in a change of substrate of 0.63 eV, against a bar of 0.40 and 1.31 for predicting no change", "least_change_taken_as_resolved": "0.65 eV"}, "hole barrier": {"bar": "missed, with an error in a change of substrate of 0.80 eV, against a bar of 0.40 and 1.71 for predicting no change", "least_change_taken_as_resolved": "0.8 eV"}}, "failed": {"a barrier's change between two metals on one substrate": "an error of 0.44 eV, against a bar of 0.40 and 0.38 for predicting no change", "work of separation": "an error in a change of 1.04 J/m², against a bar of 0.45 and 0.54 for predicting no change"}}, "known_limit": "Against measurements of liquid metals on crystals with a gap, this method's works of separation did worse than predicting no change. They are those of ideal, clean faces, and can be many times the measured ones, above all on diamond, SiC and nitrides.", "warnings": ["Nothing tests how far the two crystals would react in time, or whether this interface could be grown. Other faces, endings or oxygen contents can give very different values."], "caution": "Some of these results are doubtful; see the notes after them.", "substrate": {"formula": "RuAl2", "space_group": "Fddd", "lattice_lengths_A": [4.699, 7.963, 8.772], "face": "(001)", "cells_in_the_ending": 1, "outer_planes_before_relaxing": "RuAl₂, RuAl₂ at 2.2 Å", "on_the_relaxed_bare_face": "each element's outermost atom lies at a depth of 0.0 Å for Al and 0.1 Å for Ru", "hse06_gap_eV": 0.59, "r2scan_rvv10_gap_without_spin_orbit_coupling_eV": 0.18, "spin_orbit_coupling_included": true, "bare_ionisation_energy_eV": 4.39, "bare_electron_affinity_eV": 3.8}, "film": {"formula": "Mo2C", "space_group": "Pbcn", "lattice_lengths_A": [4.721, 6.046, 5.207], "face": "(010)", "cells_in_the_ending": 1, "outer_planes_before_relaxing": "Mo₂C, Mo₂C at 1.5 Å", "on_the_relaxed_bare_face": "each element's outermost atom lies at a depth of 0.0 Å for C and 0.2 Å for Mo", "note": "The lattice lengths are the unstrained crystal's, and the bare levels the strained film's.", "bare_work_function_eV": 4.44}, "fit": "3 cells of Mo₂C(010) on 4 of RuAl₂(001), with [100] along [100], in 74.8 Å² and 204 atoms; the film is strained by +1.9% and −0.5% in the plane and −0.6% along its normal", "values": {"electron_barrier_eV": 0.7, "hole_barrier_eV": -0.11, "work_of_separation_J_per_m2": 4.02, "shortest_distance_across_A": 2.06, "interface_dipole_eV": -0.06}, "standard_errors": {"work_of_separation_J_per_m2": 0.1, "electron_barrier_eV": 0.11, "hole_barrier_eV": 0.11, "interface_dipole_eV": 0.16, "shortest_distance_across_A": 0.08}, "definitions": {"electron_barrier_eV": "The substrate's conduction edge less the Fermi level.", "hole_barrier_eV": "The Fermi level less the substrate's valence edge.", "work_of_separation_J_per_m2": "The energy to part the interface into two relaxed slabs, with the film still strained.", "shortest_distance_across_A": "The shortest distance between an atom of the substrate and one of the film.", "interface_dipole_eV": "How far joining raises the film's levels against the substrate's, from where a common vacuum level puts them.", "standard_errors": "Rough allowances for tied endings, a field in a slab, charge in r²SCAN's bands or a semimetal's gap on the k-mesh. They aren't statistical, and leave out the method's own error."}, "search": ["the learned potential PET-MAD, with D3's dispersion, relaxed 32 placings of 2 pairs of endings, and has a work of separation of 3.87 J/m² for this one", "RuAl₂ ends, before relaxing and in one cell of its face, in RuAl₂, RuAl₂ at 2.2 Å", "Mo₂C ends, before relaxing and in one cell of its face, in Mo₂C, Mo₂C at 1.5 Å"], "other_endings": ["in the same DFT with Mo₂C ending in another arrangement of the same planes, which ranks 0.14 J/m² behind: electron barrier 0.69 eV, hole barrier −0.09 eV, dipole −0.29 eV and work of separation 3.83 J/m², with a bare work function of 4.19 eV for Mo₂C and C–Al nearest across (its joined cell's furthest atom, of Al, moved 0.40 Å; less sure, for a field in a slab, a negative barrier and states deep in a bare slab's gap)", "another pair of endings ties with the first, in this ranking or in the potential's alone, so its values could have come first"], "bonding": "shortest distance across 2.06 Å (C–Ru, the film's atom first); contacts within 1.17 times their covalent radii and 0.7 Å of both atoms' shortest: C–Ru 1.3 per nm² at 2.06 Å, C–Al 2.7 per nm² at 2.08 Å, Mo–Ru 5.3 per nm² at 2.54–2.67 Å, Mo–Al 10.7 per nm² at 2.65–2.76 Å", "structure": {"cell_A": [[-2.388, 4.047, 0.0], [-13.715, -8.094, 0.0], [0.0, 0.0, 48.0]], "symbols": "Ru Al Al Ru Al Al Ru Al Al Ru Al Al Ru Al Al Ru Al Al Ru Al Al Ru Al Al Ru Al Al Ru Al Al Ru Al Al Ru Al Al Ru Al Al Ru Al Al Ru Al Al Ru Al Al Ru Al Al Ru Al Al Ru Al Al Ru Al Al Ru Al Al Ru Al Al Ru Al Al Ru Al Al Ru Al Al Ru Al Al Ru Al Al Ru Al Al Ru Al Al Ru Al Al Ru Al Al Ru Al Al Ru Al Al Ru Al Al Ru Al Al Ru Al Al Ru Al Al Ru Al Al Ru Al Al Ru Al Al Ru Al Al Ru Al Al Ru Al Al Ru Al Al Mo Mo C C Mo Mo Mo Mo C C Mo Mo Mo Mo C C Mo Mo Mo Mo C C Mo Mo Mo Mo C C Mo Mo Mo Mo C C Mo Mo Mo Mo C C Mo Mo Mo Mo C C Mo Mo Mo Mo C C Mo Mo Mo Mo C C Mo Mo Mo Mo C C Mo Mo Mo Mo C C Mo Mo", "substrate_atoms": 132, "positions_from_the_learned_potential_A": [[-10.36, -2.03, 6.84], [-7.99, -3.39, 6.64], [-8.12, -0.66, 6.64], [-11.48, -4.05, 8.99], [-9.22, -2.73, 8.91], [-6.89, -1.33, 8.91], [-9.17, -4.05, 11.14], [-9.19, -1.34, 11.11], [-6.91, -2.71, 11.11], [-8.05, -2.02, 13.3], [-5.79, -0.69, 13.3], [-10.31, -3.36, 13.3], [-10.36, -2.02, 15.5], [-8.0, -3.36, 15.5], [-8.11, -0.69, 15.5], [-11.48, -4.05, 17.69], [-9.22, -2.72, 17.69], [-6.88, -1.33, 17.69], [-9.17, -4.05, 19.88], [-9.19, -1.33, 19.88], [-6.91, -2.72, 19.88], [-8.05, -2.02, 22.08], [-5.79, -0.69, 22.08], [-10.31, -3.36, 22.08], [-10.36, -2.03, 24.25], [-8.0, -3.35, 24.28], [-8.11, -0.69, 24.26], [-11.49, -4.06, 26.4], [-9.23, -2.69, 26.49], [-6.88, -1.35, 26.44], [-9.19, -4.13, 28.57], [-9.17, -1.38, 28.85], [-6.84, -2.81, 28.68], [-5.74, -2.03, 6.84], [-5.76, 0.65, 6.64], [-3.49, -0.66, 6.64], [-9.25, -0.0, 8.99], [-6.99, 1.32, 8.91], [-2.27, -1.33, 8.91], [-6.94, -0.0, 11.14], [-4.57, -1.34, 11.11], [-4.68, 1.33, 11.11], [-5.82, 2.02, 13.3], [-1.17, -0.69, 13.3], [-5.69, -3.36, 13.3], [-5.74, -2.02, 15.5], [-5.76, 0.69, 15.5], [-3.48, -0.69, 15.5], [-9.25, -0.0, 17.69], [-4.6, -2.72, 17.69], [-2.26, -1.33, 17.69], [-6.93, -0.0, 19.88], [-4.57, -1.33, 19.88], [-4.68, 1.33, 19.88], [-5.82, 2.02, 22.08], [-1.17, -0.69, 22.08], [-8.07, 0.69, 22.08], [-5.74, -2.02, 24.25], [-5.76, 0.7, 24.26], [-3.48, -0.69, 24.28], [-9.24, -0.02, 26.44], [-4.61, -2.68, 26.45], [-4.64, 2.69, 26.49], [-6.94, 0.0, 28.53], [-4.64, -1.22, 28.69], [-4.7, 1.39, 28.85], [-3.51, 2.02, 6.84], [-1.14, 0.65, 6.64], [-14.97, -4.71, 6.64], [-4.63, -0.0, 8.99], [-2.36, 1.32, 8.91], [-13.75, -5.37, 8.91], [-2.31, -0.0, 11.14], [-2.33, 2.71, 11.11], [-13.77, -6.76, 11.11], [-1.19, 2.02, 13.3], [-12.65, -4.74, 13.3], [-3.45, 0.69, 13.3], [-3.51, 2.02, 15.5], [-1.14, 0.69, 15.5], [-14.96, -4.74, 15.5], [-4.62, -0.0, 17.69], [-2.37, 1.33, 17.69], [-13.74, -5.38, 17.69], [-2.31, -0.0, 19.88], [-2.33, 2.72, 19.88], [-13.77, -6.76, 19.88], [-1.19, 2.02, 22.08], [-12.65, -4.74, 22.08], [-3.45, 0.69, 22.08], [-3.51, 2.03, 24.25], [-1.13, 0.69, 24.24], [-14.96, -4.74, 24.26], [-4.62, 0.02, 26.44], [-2.36, 1.33, 26.41], [-13.74, -5.38, 26.47], [-2.29, 0.08, 28.57], [-2.4, 2.78, 28.55], [-13.78, -6.72, 28.72], [-12.6, -6.07, 6.84], [-12.62, -3.39, 6.64], [-10.35, -4.71, 6.64], [-2.39, 4.04, 8.99], [-13.84, -2.73, 8.91], [-9.13, -5.37, 8.91], [-13.79, -4.05, 11.14], [-11.42, -5.38, 11.11], [-11.54, -2.71, 11.11], [-10.29, -6.07, 13.3], [-8.03, -4.74, 13.3], [-12.54, -7.4, 13.3], [-12.6, -6.07, 15.5], [-12.62, -3.36, 15.5], [-10.34, -4.74, 15.5], [0.0, 0.0, 17.69], [-11.46, -6.76, 17.69], [-9.11, -5.38, 17.69], [-13.79, -4.05, 19.88], [-11.43, -5.38, 19.88], [-11.53, -2.72, 19.88], [-10.29, -6.07, 22.08], [-8.03, -4.74, 22.08], [-14.93, -3.36, 22.08], [-12.6, -6.07, 24.25], [-12.63, -3.35, 24.26], [-10.35, -4.74, 24.24], [-13.71, -8.08, 26.4], [-11.46, -6.75, 26.47], [-9.12, -5.37, 26.41], [-13.79, -4.05, 28.65], [-11.42, -5.42, 28.72], [-11.47, -2.78, 28.55], [-4.96, 0.05, 41.13], [-4.36, 2.64, 41.14], [-2.37, 2.7, 41.36], [-3.46, -0.68, 39.84], [-2.58, 1.23, 39.78], [-15.88, -3.94, 39.78], [-4.46, 2.81, 38.33], [-4.86, -0.11, 38.33], [-1.18, 0.67, 38.3], [-4.66, 1.35, 36.8], [-13.52, -7.95, 36.79], [-2.56, 1.2, 36.8], [-4.84, -0.15, 35.33], [-2.07, -1.21, 35.34], [-2.36, 2.69, 35.32], [-3.46, -0.69, 33.86], [-2.56, 1.24, 33.78], [-15.87, -3.96, 33.76], [-4.43, 2.77, 32.44], [-4.86, -0.13, 32.43], [-1.19, 0.65, 32.24], [-4.65, 1.32, 30.93], [-15.84, -4.16, 30.89], [-2.63, 1.27, 30.83], [-9.53, -2.64, 41.13], [-8.93, -0.06, 41.14], [-6.95, -0.0, 41.36], [-8.04, -3.38, 39.84], [-7.15, -1.46, 39.78], [-6.74, 1.46, 39.78], [-9.03, 0.11, 38.33], [-9.43, -2.81, 38.33], [-5.75, -2.02, 38.3], [-9.23, -1.35, 36.8], [-4.38, -2.55, 36.79], [-7.13, -1.5, 36.8], [-9.43, -2.85, 35.34], [-6.66, -3.9, 35.33], [-6.94, -0.01, 35.34], [-8.04, -3.36, 33.86], [-7.14, -1.44, 33.79], [-6.75, 1.43, 33.8], [-9.02, 0.12, 32.43], [-9.45, -2.78, 32.44], [-5.75, -2.03, 32.25], [-9.23, -1.33, 30.93], [-6.68, 1.3, 30.88], [-7.2, -1.31, 30.88], [-14.1, -5.34, 41.13], [-13.5, -2.76, 41.14], [-11.52, -2.7, 41.36], [-12.61, -6.07, 39.84], [-11.73, -4.16, 39.78], [-11.31, -1.24, 39.78], [-13.61, -2.58, 38.33], [-14.0, -5.51, 38.33], [-10.32, -4.72, 38.3], [-13.8, -4.05, 36.8], [-8.95, -5.25, 36.79], [-11.7, -4.2, 36.8], [-13.98, -5.54, 35.31], [-11.24, -6.61, 35.31], [-11.53, -2.7, 35.33], [-12.61, -6.08, 33.81], [-11.74, -4.14, 33.76], [-11.33, -1.25, 33.79], [-13.6, -2.58, 32.36], [-14.0, -5.52, 32.36], [-10.31, -4.7, 32.24], [-13.8, -4.05, 30.77], [-11.24, -1.27, 30.83], [-11.75, -3.94, 30.89]], "relaxed_positions_A": [[-10.36, -2.03, 6.84], [-7.99, -3.39, 6.64], [-8.12, -0.66, 6.64], [-11.48, -4.05, 8.99], [-9.22, -2.73, 8.91], [-6.89, -1.33, 8.91], [-9.17, -4.05, 11.14], [-9.19, -1.34, 11.11], [-6.91, -2.71, 11.11], [-8.05, -2.02, 13.3], [-5.79, -0.69, 13.3], [-10.31, -3.36, 13.3], [-10.36, -2.02, 15.5], [-8.0, -3.36, 15.5], [-8.11, -0.69, 15.5], [-11.48, -4.05, 17.69], [-9.22, -2.72, 17.69], [-6.88, -1.33, 17.69], [-9.17, -4.05, 19.88], [-9.19, -1.33, 19.88], [-6.91, -2.72, 19.88], [-8.05, -2.02, 22.08], [-5.79, -0.69, 22.08], [-10.31, -3.36, 22.08], [-10.36, -2.03, 24.28], [-8.01, -3.35, 24.29], [-8.11, -0.69, 24.26], [-11.5, -4.07, 26.45], [-9.22, -2.69, 26.52], [-6.88, -1.35, 26.45], [-9.18, -4.14, 28.64], [-9.18, -1.38, 28.86], [-6.86, -2.81, 28.69], [-5.74, -2.03, 6.84], [-5.76, 0.65, 6.64], [-3.49, -0.66, 6.64], [-9.25, -0.0, 8.99], [-6.99, 1.32, 8.91], [-2.27, -1.33, 8.91], [-6.94, -0.0, 11.14], [-4.57, -1.34, 11.11], [-4.68, 1.33, 11.11], [-5.82, 2.02, 13.3], [-1.17, -0.69, 13.3], [-5.69, -3.36, 13.3], [-5.74, -2.02, 15.5], [-5.76, 0.69, 15.5], [-3.48, -0.69, 15.5], [-9.25, 0.0, 17.69], [-4.6, -2.72, 17.69], [-2.26, -1.33, 17.69], [-6.93, 0.0, 19.88], [-4.57, -1.33, 19.88], [-4.68, 1.33, 19.88], [-5.82, 2.02, 22.08], [-1.17, -0.69, 22.08], [-8.07, 0.69, 22.08], [-5.74, -2.02, 24.27], [-5.76, 0.69, 24.26], [-3.47, -0.69, 24.29], [-9.25, -0.02, 26.48], [-4.6, -2.7, 26.45], [-4.65, 2.69, 26.52], [-6.94, 0.0, 28.6], [-4.62, -1.23, 28.69], [-4.7, 1.38, 28.87], [-3.51, 2.02, 6.84], [-1.14, 0.65, 6.64], [-14.97, -4.71, 6.64], [-4.63, -0.0, 8.99], [-2.36, 1.32, 8.91], [-13.75, -5.37, 8.91], [-2.31, -0.0, 11.14], [-2.33, 2.71, 11.11], [-13.77, -6.76, 11.11], [-1.19, 2.02, 13.3], [-12.65, -4.74, 13.3], [-3.45, 0.69, 13.3], [-3.51, 2.02, 15.5], [-1.14, 0.69, 15.5], [-14.96, -4.74, 15.5], [-4.62, 0.0, 17.69], [-2.37, 1.33, 17.69], [-13.74, -5.38, 17.69], [-2.31, 0.0, 19.88], [-2.33, 2.72, 19.88], [-13.77, -6.76, 19.88], [-1.19, 2.02, 22.08], [-12.65, -4.74, 22.08], [-3.45, 0.69, 22.08], [-3.51, 2.03, 24.28], [-1.13, 0.69, 24.25], [-14.96, -4.74, 24.26], [-4.63, 0.02, 26.48], [-2.35, 1.32, 26.43], [-13.74, -5.38, 26.47], [-2.3, 0.09, 28.64], [-2.43, 2.77, 28.58], [-13.79, -6.74, 28.72], [-12.6, -6.07, 6.84], [-12.62, -3.39, 6.64], [-10.35, -4.71, 6.64], [-2.39, 4.04, 8.99], [-13.84, -2.73, 8.91], [-9.13, -5.37, 8.91], [-13.79, -4.05, 11.14], [-11.42, -5.38, 11.11], [-11.54, -2.71, 11.11], [-10.29, -6.07, 13.3], [-8.03, -4.74, 13.3], [-12.54, -7.4, 13.3], [-12.6, -6.07, 15.5], [-12.62, -3.36, 15.5], [-10.34, -4.74, 15.5], [0.0, 0.0, 17.69], [-11.46, -6.76, 17.69], [-9.11, -5.38, 17.69], [-13.79, -4.05, 19.88], [-11.43, -5.38, 19.88], [-11.53, -2.72, 19.88], [-10.29, -6.07, 22.08], [-8.03, -4.74, 22.08], [-14.93, -3.36, 22.08], [-12.6, -6.07, 24.27], [-12.63, -3.35, 24.26], [-10.35, -4.74, 24.25], [-13.7, -8.07, 26.45], [-11.46, -6.76, 26.47], [-9.13, -5.37, 26.43], [-13.79, -4.05, 28.74], [-11.41, -5.4, 28.72], [-11.45, -2.77, 28.58], [-4.95, 0.05, 41.21], [-4.35, 2.64, 41.21], [-2.37, 2.7, 41.44], [-3.46, -0.68, 39.92], [-2.58, 1.23, 39.86], [-15.87, -3.94, 39.85], [-4.46, 2.81, 38.4], [-4.85, -0.12, 38.4], [-1.17, 0.67, 38.38], [-4.65, 1.35, 36.87], [-13.51, -7.95, 36.87], [-2.55, 1.19, 36.87], [-4.84, -0.14, 35.38], [-2.07, -1.21, 35.4], [-2.36, 2.7, 35.4], [-3.44, -0.69, 33.91], [-2.54, 1.24, 33.87], [-15.88, -3.95, 33.84], [-4.43, 2.8, 32.47], [-4.85, -0.12, 32.46], [-1.17, 0.66, 32.29], [-4.65, 1.36, 30.95], [-15.82, -4.13, 30.93], [-2.65, 1.24, 30.88], [-9.52, -2.65, 41.21], [-8.92, -0.06, 41.21], [-6.94, -0.0, 41.44], [-8.03, -3.38, 39.92], [-7.15, -1.46, 39.86], [-6.73, 1.46, 39.85], [-9.03, 0.11, 38.4], [-9.43, -2.81, 38.4], [-5.74, -2.03, 38.38], [-9.23, -1.35, 36.87], [-4.37, -2.55, 36.87], [-7.12, -1.5, 36.87], [-9.42, -2.84, 35.4], [-6.65, -3.92, 35.38], [-6.94, -0.0, 35.4], [-8.05, -3.37, 33.91], [-7.12, -1.46, 33.87], [-6.75, 1.45, 33.86], [-9.03, 0.11, 32.46], [-9.45, -2.81, 32.47], [-5.74, -2.03, 32.29], [-9.23, -1.37, 30.95], [-6.68, 1.28, 30.91], [-7.2, -1.29, 30.92], [-14.1, -5.34, 41.21], [-13.5, -2.76, 41.21], [-11.51, -2.7, 41.44], [-12.6, -6.08, 39.92], [-11.72, -4.16, 39.86], [-11.3, -1.24, 39.85], [-13.6, -2.59, 38.4], [-14.0, -5.51, 38.4], [-10.32, -4.72, 38.38], [-13.8, -4.05, 36.87], [-8.94, -5.25, 36.87], [-11.69, -4.2, 36.87], [-13.97, -5.53, 35.36], [-11.23, -6.62, 35.36], [-11.52, -2.71, 35.4], [-12.6, -6.07, 33.86], [-11.71, -4.15, 33.84], [-11.34, -1.25, 33.87], [-13.6, -2.56, 32.39], [-14.0, -5.54, 32.39], [-10.32, -4.71, 32.29], [-13.8, -4.05, 30.8], [-11.23, -1.25, 30.88], [-11.77, -3.97, 30.93]], "largest_force_eV_per_A": 0.027}, "notes_on_the_results": {"warnings": ["The slab of RuAl₂ carries a field, by which its levels are put 0.18 eV lower at the interface than in its middle. The values are less sure for that.", "Alone, the slab of RuAl₂ has states deep in its gap, as a face that isn't fully reconstructed does. Its bare levels, the dipole and the work may therefore be far from a real surface's, and so may the line-up where the crystals hardly bond.", "A negative barrier's size isn't reliable, since the edges were corrected after the charge had settled, and the k-mesh misses the band's extremum. It means that there is little or no barrier, and that the other is about the gap."]}, "run_times": ["structure search with the learned potential PET-MAD and D3 (204 atoms): 326 s on 16 vCPUs (AMD EPYC).", "r²SCAN+rVV10 potentials and edges of a bulk crystal in our DFT code (6 atoms): 6 s on 16 vCPUs (AMD EPYC).", "HSE06 band edges of a bulk crystal in our DFT code (6 atoms): 12 s on 16 vCPUs (Intel Xeon).", "r²SCAN+rVV10 relaxation of a slab in our DFT code, 5 runs (72 to 204 atoms): 158 to 1,571 s each on 16 vCPUs (Intel Xeon).", "r²SCAN+rVV10 single point of a slab in our DFT code, 2 runs (204 atoms): 235 to 242 s each on 60 vCPUs (AMD EPYC).", "r²SCAN+rVV10 single point of a slab in our DFT code, 3 runs (72 to 132 atoms): 63 to 412 s each on 16 vCPUs (Intel Xeon)."]}